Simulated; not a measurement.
{"material": "R-3c Ga₂O₃(10-11) on Pnma SrCaGe(100)", "family": "junctions of semiconductors and insulators", "design": {"substrate": "SrCaGe", "film": "Ga2O3 R-3c", "fit": 1}, "method": "One abrupt interface between two stoichiometric slabs in vacuum, at 0 K, with the film strained to the substrate. Indices are on the axes of each space group's standard setting. Each crystal was relaxed beforehand in r²SCAN+rVV10 in VASP. The learned potential PET-MAD ranked its faces and endings, and with D3 chose the arrangement, and but for magnetic metals and some other magnets set the film's thinning and inner displacements and each slab's far face, which DFT holds as they are. r²SCAN+rVV10 in our DFT code (PAW, 480 eV, dipole correction) relaxed up to 6 Å on each side of the interface, and the same atoms of each slab alone, for up to three pairs of endings. The values are those of the pair with the highest work of separation less the cost of its two cuts, which is the potential's less what the bare slabs gain in DFT. Band edges are those of the unstrained bulk crystals in HSE06, plus any spin–orbit shift from r²SCAN in VASP, lined up by the atoms' potentials in each slab's middle, and followed to the interface along any field there.", "check_against_measurements": {"summary": "The valence offsets were compared with published measurements on 103 pairs, whatever face was measured, and the conduction offsets on 40, many of them derived from measured gaps. They were 0.91 and 0.93 eV off (root mean square). Half of the valence offsets were within 0.38 eV, but 19 missed by over 1 eV, and the worst by 3.9 eV. Sorted afterwards, those with a face that is said to be made neutral by a partly filled plane, or with a warning of a field, did no better than predicting no change, and those with a gap of over 6 eV were about 1.2 eV off. The work and the dipole are unchecked. About a fifth of the library was added after this comparison: most of its magnets, ordered alloys and semimetals, every crystal of over 24 atoms, and those with Pr, Nd or a noble gas.", "properties": {"valence offset": {"bar": "missed, with a mean error in a change of 0.92 eV, against a bar of 0.35 and 1.76 for predicting no change", "least_change_taken_as_resolved": "0.95 eV"}, "conduction offset": {"bar": "missed, with a mean error in a change of 0.70 eV, against a bar of 0.35 and 1.42 for predicting no change", "least_change_taken_as_resolved": "0.95 eV"}}}, "known_limit": "Our DFT code often warns that a k-mesh, which is shifted off Γ, lacks the crystal's symmetry. For 107 bulk crystals with that warning, the HSE06 gaps were within 0.1 eV of VASP's. Its effect on the slabs is untested.", "warnings": ["Nothing tests how far the two crystals would react in time, or whether this interface could be grown. Other faces, endings or oxygen contents can give very different values."], "substrate": {"formula": "SrCaGe", "space_group": "Pnma", "lattice_lengths_A": [8.089, 4.923, 9.116], "face": "(100)", "cells_in_the_ending": 1, "outer_planes_before_relaxing": "Sr, Ca at 1.0 Å, Ge₂ at 1.8 Å, Ca at 2.7 Å", "on_the_relaxed_bare_face": "each element's outermost atom lies at a depth of 0.0 Å for Sr, 0.6 Å for Ca and 1.3 Å for Ge", "hse06_gap_eV": 0.86, "r2scan_rvv10_gap_without_spin_orbit_coupling_eV": 0.73, "spin_orbit_coupling_included": true, "bare_ionisation_energy_eV": 2.44, "bare_electron_affinity_eV": 1.59}, "film": {"formula": "Ga2O3", "space_group": "R-3c", "lattice_lengths_A": [4.985, 4.985, 13.421], "face": "(10-11)", "cells_in_the_ending": 1, "outer_planes_before_relaxing": "O, Ga at 0.4 Å, O at 0.8 Å, Ga at 1.2 Å", "on_the_relaxed_bare_face": "each element's outermost atom lies at a depth of 0.0 Å for O and 0.7 Å for Ga", "note": "The lattice lengths are the unstrained crystal's, and the bare levels the strained film's.", "hse06_gap_eV": 4.63, "r2scan_rvv10_gap_without_spin_orbit_coupling_eV": 3.53, "spin_orbit_coupling_included": true, "bare_ionisation_energy_eV": 9.11, "bare_electron_affinity_eV": 4.48}, "fit": "2 cells of Ga₂O₃(10-11) on 1 of SrCaGe(100), with [1-210] along [010], in 44.9 Å² and 126 atoms; the film is strained by −1.3% and −3.0% in the plane and +1.8% along its normal", "values": {"valence_offset_eV": -3.87, "conduction_offset_eV": -0.09, "work_of_separation_J_per_m2": 2.28, "shortest_distance_across_A": 2.18, "interface_dipole_eV": 2.8, "alignment": "between types I and II, as the two conduction edges are nearly level"}, "standard_errors": {}, "definitions": {"valence_offset_eV": "The film's valence edge less the substrate's.", "conduction_offset_eV": "The film's conduction edge less the substrate's.", "work_of_separation_J_per_m2": "The energy to part the interface into two relaxed slabs, with the film still strained.", "shortest_distance_across_A": "The shortest distance between an atom of the substrate and one of the film.", "interface_dipole_eV": "How far joining raises the film's levels against the substrate's, from where a common vacuum level puts them."}, "search": ["the learned potential PET-MAD, with D3's dispersion, relaxed 32 placings, and has a work of separation of 2.38 J/m² for this one", "SrCaGe ends, before relaxing and in one cell of its face, in Sr, Ca at 1.0 Å, Ge₂ at 1.8 Å, Ca at 2.7 Å", "Ga₂O₃ ends, before relaxing and in one cell of its face, in O, Ga at 0.4 Å, O at 0.8 Å, Ga at 1.2 Å"], "other_endings": [], "bonding": "shortest distance across 2.18 Å (O–Ca, the film's atom first); contacts within 1.17 times their covalent radii and 0.7 Å of both atoms' shortest: O–Ca 6.7 per nm² at 2.18–2.63 Å, O–Sr 8.9 per nm² at 2.32–2.74 Å, Ga–Ge 4.5 per nm² at 2.50–2.67 Å", "structure": {"cell_A": [[4.923, 0.0, 0.0], [0.0, 9.116, 0.0], [0.0, 0.0, 56.0]], "symbols": "Sr Ca Ge Ge Ca Sr Sr Ca Ge Ge Ca Sr Sr Ca Ge Ge Ca Sr Sr Ca Ge Ge Ca Sr Sr Ca Ge Ge Ca Sr Sr Ca Ge Ge Ca Sr O Ga O Ga O O Ga O Ga O O Ga O Ga O O Ga O Ga O O Ga O Ga O O Ga O Ga O O Ga O Ga O O Ga O Ga O O Ga O Ga O O Ga O Ga O O Ga O Ga O O Ga O Ga O O Ga O Ga O O Ga O Ga O O Ga O Ga O O Ga O Ga O O Ga O Ga O O Ga O Ga O", "substrate_atoms": 36, "positions_from_the_learned_potential_A": [[1.23, 7.44, 6.76], [1.23, 3.66, 7.4], [3.69, 5.6, 7.98], [1.23, 0.96, 8.6], [3.69, 8.57, 9.16], [3.69, 2.92, 10.12], [1.23, 6.22, 10.5], [1.23, 0.67, 11.58], [3.69, 8.15, 12.21], [1.23, 3.59, 12.48], [3.69, 5.23, 13.17], [3.69, 1.63, 14.19], [1.23, 7.48, 14.54], [1.23, 3.88, 15.56], [3.69, 5.52, 16.25], [1.23, 0.97, 16.52], [3.69, 8.44, 17.21], [3.69, 2.93, 18.24], [1.23, 6.19, 18.58], [1.23, 0.68, 19.6], [3.69, 8.15, 20.3], [1.23, 3.59, 20.57], [3.69, 5.23, 21.26], [3.69, 1.63, 22.28], [1.23, 7.48, 22.63], [1.23, 3.88, 23.65], [3.69, 5.52, 24.34], [1.23, 0.97, 24.61], [3.7, 8.5, 25.34], [3.7, 2.8, 26.31], [1.31, 6.23, 26.54], [1.14, 0.32, 28.42], [3.59, 8.11, 28.2], [1.28, 3.6, 28.41], [4.01, 5.53, 29.23], [3.47, 2.01, 30.03], [4.12, 5.59, 49.24], [0.73, 6.14, 48.51], [1.99, 7.46, 48.39], [0.97, 9.02, 48.0], [4.08, 0.14, 47.71], [4.85, 6.91, 46.92], [3.16, 7.68, 46.8], [1.75, 9.01, 46.23], [0.69, 5.79, 45.65], [2.43, 6.48, 45.44], [3.92, 8.65, 44.97], [0.71, 0.23, 44.6], [4.63, 6.11, 44.09], [3.17, 7.45, 43.7], [1.45, 8.15, 43.31], [2.41, 5.74, 42.88], [0.69, 6.44, 42.49], [4.13, 7.76, 42.05], [0.69, 9.09, 41.6], [2.41, 0.68, 41.22], [1.45, 7.37, 40.79], [3.17, 8.08, 40.4], [4.65, 0.29, 39.96], [0.71, 6.17, 39.51], [3.91, 6.87, 39.13], [2.41, 9.01, 38.7], [0.69, 0.6, 38.31], [1.66, 6.48, 37.87], [3.15, 7.81, 37.42], [4.87, 8.51, 37.04], [3.91, 6.09, 36.61], [0.71, 6.77, 36.23], [2.17, 8.1, 35.77], [0.68, 0.32, 35.37], [1.47, 5.64, 34.9], [4.84, 7.79, 34.39], [3.09, 8.41, 34.14], [1.72, 0.66, 33.74], [0.67, 6.62, 33.1], [2.36, 7.39, 32.7], [3.95, 0.45, 32.06], [3.29, 5.42, 32.18], [4.46, 6.76, 31.44], [3.17, 8.19, 30.96], [1.53, 0.14, 30.63], [1.66, 1.03, 49.24], [3.19, 1.59, 48.51], [4.45, 2.91, 48.39], [3.43, 4.46, 48.0], [1.62, 4.7, 47.71], [2.39, 2.35, 46.92], [0.7, 3.13, 46.8], [4.21, 4.46, 46.23], [3.15, 1.24, 45.65], [4.89, 1.92, 45.44], [1.46, 4.09, 44.97], [3.17, 4.78, 44.6], [2.17, 1.56, 44.09], [0.71, 2.89, 43.7], [3.91, 3.6, 43.31], [4.87, 1.18, 42.88], [3.15, 1.88, 42.49], [1.66, 3.21, 42.05], [3.15, 4.53, 41.6], [4.87, 5.23, 41.22], [3.91, 2.82, 40.79], [0.71, 3.52, 40.4], [2.19, 4.84, 39.96], [3.17, 1.61, 39.51], [1.45, 2.31, 39.13], [4.87, 4.45, 38.7], [3.15, 5.16, 38.31], [4.13, 1.92, 37.87], [0.69, 3.25, 37.42], [2.41, 3.95, 37.04], [1.45, 1.53, 36.61], [3.17, 2.23, 36.26], [4.65, 3.56, 35.79], [3.14, 4.88, 35.38], [3.89, 1.02, 34.95], [2.39, 3.23, 34.54], [0.67, 3.89, 34.16], [4.17, 5.25, 33.77], [3.15, 2.03, 33.32], [4.84, 2.66, 32.96], [1.49, 5.01, 32.32], [0.82, 1.01, 32.14], [2.04, 2.47, 31.78], [0.99, 3.86, 30.93], [3.99, 4.19, 30.95]], "relaxed_positions_A": [[1.23, 7.44, 6.76], [1.23, 3.66, 7.4], [3.69, 5.6, 7.98], [1.23, 0.96, 8.6], [3.69, 8.57, 9.16], [3.69, 2.92, 10.12], [1.23, 6.22, 10.5], [1.23, 0.67, 11.58], [3.69, 8.15, 12.21], [1.23, 3.59, 12.48], [3.69, 5.23, 13.17], [3.69, 1.63, 14.19], [1.23, 7.48, 14.54], [1.23, 3.88, 15.56], [3.69, 5.52, 16.25], [1.23, 0.97, 16.52], [3.69, 8.44, 17.21], [3.69, 2.93, 18.24], [1.23, 6.19, 18.58], [1.23, 0.68, 19.6], [3.69, 8.15, 20.3], [1.23, 3.59, 20.57], [3.69, 5.23, 21.26], [3.69, 1.63, 22.28], [1.23, 7.48, 22.63], [1.23, 3.88, 23.65], [3.69, 5.52, 24.34], [1.23, 0.97, 24.61], [3.69, 8.48, 25.35], [3.7, 2.79, 26.27], [1.3, 6.22, 26.54], [1.15, 0.37, 28.37], [3.61, 8.13, 28.25], [1.29, 3.61, 28.43], [3.96, 5.5, 29.2], [3.5, 2.02, 30.01], [4.14, 5.58, 49.23], [0.75, 6.14, 48.5], [2.01, 7.46, 48.37], [0.99, 9.01, 47.98], [4.1, 0.13, 47.69], [4.87, 6.9, 46.9], [3.18, 7.68, 46.79], [1.77, 9.01, 46.22], [0.71, 5.79, 45.63], [2.45, 6.47, 45.42], [3.94, 8.64, 44.95], [0.73, 0.22, 44.59], [4.65, 6.11, 44.07], [3.19, 7.44, 43.68], [1.47, 8.15, 43.3], [2.43, 5.73, 42.86], [0.71, 6.43, 42.48], [4.15, 7.76, 42.03], [0.71, 9.08, 41.59], [2.43, 0.67, 41.21], [1.47, 7.37, 40.77], [3.19, 8.07, 40.39], [4.67, 0.28, 39.94], [0.73, 6.16, 39.5], [3.93, 6.86, 39.11], [2.43, 9.0, 38.68], [0.71, 0.59, 38.3], [1.68, 6.47, 37.85], [3.17, 7.8, 37.41], [4.89, 8.5, 37.02], [3.93, 6.08, 36.59], [0.73, 6.77, 36.18], [2.19, 8.1, 35.76], [0.71, 0.32, 35.33], [1.49, 5.62, 34.9], [4.86, 7.77, 34.4], [3.12, 8.41, 34.1], [1.73, 0.64, 33.72], [0.68, 6.63, 33.05], [2.38, 7.36, 32.7], [3.97, 0.42, 32.09], [3.3, 5.43, 32.17], [4.48, 6.76, 31.45], [3.2, 8.19, 30.89], [1.56, 0.16, 30.6], [1.68, 1.03, 49.23], [3.21, 1.58, 48.5], [4.47, 2.9, 48.37], [3.45, 4.45, 47.98], [1.64, 4.69, 47.69], [2.41, 2.34, 46.9], [0.72, 3.12, 46.79], [4.23, 4.45, 46.22], [3.17, 1.23, 45.63], [4.91, 1.91, 45.42], [1.48, 4.09, 44.95], [3.19, 4.78, 44.59], [2.19, 1.55, 44.07], [0.73, 2.89, 43.68], [3.93, 3.59, 43.3], [4.89, 1.17, 42.86], [3.17, 1.88, 42.48], [1.68, 3.2, 42.03], [3.17, 4.52, 41.59], [4.89, 5.23, 41.21], [3.93, 2.81, 40.77], [0.73, 3.51, 40.39], [2.21, 4.84, 39.94], [3.19, 1.6, 39.5], [1.47, 2.31, 39.11], [4.89, 4.45, 38.68], [3.17, 5.15, 38.3], [4.15, 1.92, 37.85], [0.71, 3.24, 37.41], [2.43, 3.94, 37.02], [1.47, 1.53, 36.59], [3.19, 2.23, 36.21], [4.67, 3.56, 35.78], [3.17, 4.87, 35.36], [3.91, 1.0, 34.94], [2.41, 3.2, 34.54], [0.7, 3.9, 34.12], [4.18, 5.24, 33.77], [3.17, 2.02, 33.28], [4.87, 2.64, 32.97], [1.5, 4.97, 32.36], [0.84, 1.01, 32.11], [2.07, 2.47, 31.78], [1.02, 3.87, 30.89], [4.01, 4.2, 30.95]], "largest_force_eV_per_A": 0.05}, "run_times": ["structure search with the learned potential PET-MAD and D3 (126 atoms): 419 s on 16 vCPUs (AMD EPYC).", "r²SCAN+rVV10 potentials and edges of a bulk crystal in our DFT code, 2 runs (10 to 12 atoms): 5 to 16 s each on 16 vCPUs (AMD EPYC).", "HSE06 band edges of a bulk crystal in our DFT code, 2 runs (10 to 12 atoms): 7 to 9 s each on 16 vCPUs (AMD EPYC).", "r²SCAN+rVV10 relaxation of a slab in our DFT code, 3 runs (36 to 126 atoms): 39 to 655 s each on 16 vCPUs (AMD EPYC).", "r²SCAN+rVV10 single point of a slab in our DFT code, 3 runs (36 to 126 atoms): 14 to 149 s each on 16 vCPUs (AMD EPYC, Intel Xeon)."]}